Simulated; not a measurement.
{"formula": "SrGdAl3O7", "space_group": "Cmm2", "property": "orbital make-up of the electronic states", "method": {"name": "r²SCAN, with Löwdin's projections of the states", "program": "our DFT code", "known_error": "In our tests on 61 crystals, our DFT code and VASP agreed within 0.05 eV on a centre and 1 point on a share nine times in ten, but another choice of orbitals often changes a share by 10 to 60% of itself, and typically moves a centre by 0.1 eV, or by 0.3 for an early metal's d and 0.7 for a metal's p."}, "notes": ["Our DFT code projects the states on free atoms' orbitals, made orthogonal by Löwdin's method, and our own script averages over energy, so counts and shares are approximate.", "A shell's centre is the mean energy of the middle 80% of its filled states, over all its element's atoms, and its marks are the means around their 10% and 90% points. Its count includes its share of the bonds, so a formally empty shell has one too.", "What a shell has below the lowest energy that is counted, as in the 2s bands of N, O and F, is left out, so its count can be short.", "r²SCAN puts Gd's filled 4f states about 3 eV too high, and its empty ones too low.", "Energies are from the valence-band top, and states are counted down to −12 eV. A shell may have gaps between its marks, so its centre is a mean and needn't be a level. Weight in a distant band can pull a mark far out, and the centre too.", "The shares of the highest filled and the lowest empty state are means over any states that are degenerate with them. Those within 0.3 eV can differ, since a flatter band nearby can outweigh that state.", "The rest of the states lies in shells that aren't named, such as most elements' outer s, or in no orbital, as between the atoms. Most metals' empty p shells aren't projected on, so their neighbours' counts and shares take in part of that weight.", "The empty d shell of Sr is projected on for the shares, and not for the counts.", "The d shells of Sr and Gd are wide enough to take in part of the neighbours' states, so their weight in the filled states can be too high.", "These states are calculated without spin–orbit coupling, which would split Gd 4f.", "The remaining notes are on the crystal's structure and ground state.", "The gap in r²SCAN is typically 20 to 30% too narrow, by our tests.", "r²SCAN can choose the wrong magnetic order, or give one to a crystal that really has none."], "caution": "The crystal's structure or ground state is in some doubt; see the notes after the results.", "values": {"filled_shells": {"Gd 5d": {"electrons_per_atom": 1.1, "centre_eV": -2.15, "lower_mark_eV": -4.1, "upper_mark_eV": -0.8}, "Gd 4f": {"electrons_per_atom": 7.1, "centre_eV": -2.27, "lower_mark_eV": -2.6, "upper_mark_eV": -1.8}, "Al 3p": {"electrons_per_atom": 0.7, "centre_eV": -2.86, "lower_mark_eV": -4.2, "upper_mark_eV": -1.3}, "O 2p": {"electrons_per_atom": 5.2, "centre_eV": -1.81, "lower_mark_eV": -4.0, "upper_mark_eV": -0.4}}, "shares_within_0.3_eV_of_the_valence_band_top_percent": {"O 2p": 93, "Gd 4f": 2, "Sr 4d": 1, "Al 3p": 1, "Gd 5d": 1, "the rest": 2}, "shares_within_0.3_eV_of_the_conduction_band_bottom_percent": {"Gd 4f": 97, "O 2p": 1, "Gd 5d": 1, "the rest": 1}, "shares_of_the_highest_filled_state_percent": {"O 2p": 95, "Gd 4f": 1, "Al 3p": 1, "the rest": 2}, "shares_of_the_lowest_empty_state_percent": {"Gd 4f": 97, "Al 3p": 1, "O 2p": 1, "the rest": 1}}, "structure": {"cell": {"a": 10.979, "b": 11.11, "c": 5.143}, "sites": [["Sr", "4e", 0, 0.1612, 0], ["Gd", "4d", 0.3395, 0, 0.0239], ["Al", "4c", 0.25, 0.25, 0.5025], ["Al", "4d", 0.1481, 0, 0.4699], ["Al", "4e", 0, 0.3594, 0.5489], ["O", "2a", 0, 0, 0.3545], ["O", "2b", 0, 0.5, 0.7067], ["O", "4d", 0.159, 0, 0.8043], ["O", "4e", 0, 0.3724, 0.2116], ["O", "8f", 0.1258, 0.2905, 0.6956], ["O", "8f", 0.2185, 0.1226, 0.307]], "relaxed_in": "r²SCAN", "starting_structure": "a guess, made by putting other elements into another crystal's structure, and relaxing or resizing it with learned potentials"}, "ground_state": {"method": "r²SCAN", "program": "our DFT code", "energy_above_hull_meV_per_atom": 11, "magnetic_order": "antiferromagnetic", "kind_of_order_is_decided_in_this_method": false}, "notes_on_the_results": {"notes": ["The remaining notes are on the crystal's structure and ground state.", "The magnetic order is undecided, since the lowest states are too close to rank with confidence."]}, "run_times": {"this_property": ["Our DFT code, r²SCAN single point with density of states, 2 runs (24 atoms, 80 k-points, 539-point k-mesh for the density of states, spin-polarised): 7.1 to 7.8 min each on 16 vCPUs (Intel Xeon).", "Of these, the runs added for the analysis of the shells (methods run: r²SCAN) used 1.9 vCPU-hours.", "Of these, the runs added for the analysis of the band edges (methods run: r²SCAN) used 2.1 vCPU-hours.", "A calculation may also rest on runs that weren't added for it."]}}